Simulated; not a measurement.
{"series": "Wet etching by HF₂⁻, with 4 further water molecules: Si–H, with H or SiH₃ on the centre", "what_changes": "the number of SiH₃ groups on the centre", "about": "These values are gathered from the members' own records, and the series may have further members that aren't given here. A pair of members is compared in the methods that have both. The methods disagree on it if two put it in opposite orders, each by more than any stated margin, and it's otherwise too close to tell if one is within that margin. Signs are counted likewise. A percentage is null where the mean size is within the margin. Agreement between methods doesn't show that they're right.", "quantities": [{"quantity": "the free-energy barrier at 25 °C, in kJ/mol, as the largest rise from the separate reactants, their complex or an intermediate", "methods_and_checks": ["Each cluster is a free molecule, whose name gives the bond that breaks after a dash, or as atoms 1 and 2 of its SMILES, and one step's rate isn't a film's etch rate. The functionals' values are def2-TZVPD single points by PySCF 2.15.1, in SMD water unless another continuum is named, on B3LYP-D4's structures, which a learned potential proposed, and with B3LYP-D4's vibrations. Any CCSD(T) is Psi4 1.11's DLPNO, with MP2's correction to the basis limit and ωB97M-V's solvation. The separate reactants are the cluster alone, and the etchant with its waters, each at 1 mol/L but for water, which is pure. Every method's barrier is along the path whose top is the lowest found by ωB97M-V, though it may start from a minimum beside that path, and every method's highest free energy is on that same path, which needn't be the lowest by the other methods. These calculations missed their check against measurements. ωB97M-V's barriers are 13 kJ/mol (17%) off on average for molecules in water, and order 49 of 53 clearly different pairs rightly, but its differences are about as far off as the measured ones are large. Against films' etch rates it's 27 kJ/mol (30%) off for Si, Ge and their compounds, and 44 (54%) too low for metals' oxides. It orders only 24 of 35 clear pairs of films rightly, and wrongly makes nitride faster than silica in dilute HF, and Ge slower than Si in H₂O₂."], "members": [{"member": "SiH(SiH₃)₂–H", "note": "Associative.", "ωB97M-V": 87.2, "PBE0-D3(BJ)": 83.7, "r²SCAN-D4": 76.1, "LC-ωPBE-D3(BJ)": 92.5, "CCSD(T)": 103.7, "ωB97M-V in C-PCM": 83.5}, {"member": "Si(SiH₃)₃–H", "note": "Associative.", "ωB97M-V": 95.8, "PBE0-D3(BJ)": 95.0, "r²SCAN-D4": 86.8, "LC-ωPBE-D3(BJ)": 97.6, "ωB97M-V in C-PCM": 103.3}], "agreement": {"margin": 4.0, "all methods": {"on_each_member's_sign": {"agree": 2, "disagree": 0}, "on_each_pair's_order": {"agree": 1, "disagree": 0}}, "PBE0-D3(BJ) against ωB97M-V": {"on_each_member's_sign": {"agree": 2, "disagree": 0}, "on_each_pair's_order": {"agree": 1, "disagree": 0}, "mean_difference": -2.15, "mean_absolute_difference_as_percent_of_the_mean_size": 2.3, "mean_absolute_difference_in_changes_between_members_as_percent_of_their_mean_size": 31.4}, "r²SCAN-D4 against ωB97M-V": {"on_each_member's_sign": {"agree": 2, "disagree": 0}, "on_each_pair's_order": {"agree": 1, "disagree": 0}, "mean_difference": -10.1, "mean_absolute_difference_as_percent_of_the_mean_size": 11.0, "mean_absolute_difference_in_changes_between_members_as_percent_of_their_mean_size": 24.4}, "LC-ωPBE-D3(BJ) against ωB97M-V": {"on_each_member's_sign": {"agree": 2, "disagree": 0}, "on_each_pair's_order": {"agree": 1, "disagree": 0}, "mean_difference": 3.55, "mean_absolute_difference_as_percent_of_the_mean_size": 3.9, "mean_absolute_difference_in_changes_between_members_as_percent_of_their_mean_size": 40.7}, "ωB97M-V in C-PCM against ωB97M-V": {"on_each_member's_sign": {"agree": 2, "disagree": 0}, "on_each_pair's_order": {"agree": 1, "disagree": 0}, "mean_difference": 1.9, "mean_absolute_difference_as_percent_of_the_mean_size": 6.1, "mean_absolute_difference_in_changes_between_members_as_percent_of_their_mean_size": 130.2}}}, {"quantity": "the path's highest free energy above the separate reactants at 25 °C, in kJ/mol", "methods_and_checks": ["Each cluster is a free molecule, whose name gives the bond that breaks after a dash, or as atoms 1 and 2 of its SMILES, and one step's rate isn't a film's etch rate. The functionals' values are def2-TZVPD single points by PySCF 2.15.1, in SMD water unless another continuum is named, on B3LYP-D4's structures, which a learned potential proposed, and with B3LYP-D4's vibrations. Any CCSD(T) is Psi4 1.11's DLPNO, with MP2's correction to the basis limit and ωB97M-V's solvation. The separate reactants are the cluster alone, and the etchant with its waters, each at 1 mol/L but for water, which is pure. Every method's barrier is along the path whose top is the lowest found by ωB97M-V, though it may start from a minimum beside that path, and every method's highest free energy is on that same path, which needn't be the lowest by the other methods. These calculations missed their check against measurements. ωB97M-V's barriers are 13 kJ/mol (17%) off on average for molecules in water, and order 49 of 53 clearly different pairs rightly, but its differences are about as far off as the measured ones are large. Against films' etch rates it's 27 kJ/mol (30%) off for Si, Ge and their compounds, and 44 (54%) too low for metals' oxides. It orders only 24 of 35 clear pairs of films rightly, and wrongly makes nitride faster than silica in dilute HF, and Ge slower than Si in H₂O₂."], "members": [{"member": "SiH(SiH₃)₂–H", "ωB97M-V": 87.2, "PBE0-D3(BJ)": 83.7, "r²SCAN-D4": 76.1, "LC-ωPBE-D3(BJ)": 92.5, "CCSD(T)": 103.7, "ωB97M-V in C-PCM": 83.5}, {"member": "Si(SiH₃)₃–H", "ωB97M-V": 95.8, "PBE0-D3(BJ)": 95.0, "r²SCAN-D4": 86.8, "LC-ωPBE-D3(BJ)": 97.6, "ωB97M-V in C-PCM": 103.3}], "agreement": {"margin": 4.0, "all methods": {"on_each_member's_sign": {"agree": 2, "disagree": 0}, "on_each_pair's_order": {"agree": 1, "disagree": 0}}, "PBE0-D3(BJ) against ωB97M-V": {"on_each_member's_sign": {"agree": 2, "disagree": 0}, "on_each_pair's_order": {"agree": 1, "disagree": 0}, "mean_difference": -2.15, "mean_absolute_difference_as_percent_of_the_mean_size": 2.3, "mean_absolute_difference_in_changes_between_members_as_percent_of_their_mean_size": 31.4}, "r²SCAN-D4 against ωB97M-V": {"on_each_member's_sign": {"agree": 2, "disagree": 0}, "on_each_pair's_order": {"agree": 1, "disagree": 0}, "mean_difference": -10.1, "mean_absolute_difference_as_percent_of_the_mean_size": 11.0, "mean_absolute_difference_in_changes_between_members_as_percent_of_their_mean_size": 24.4}, "LC-ωPBE-D3(BJ) against ωB97M-V": {"on_each_member's_sign": {"agree": 2, "disagree": 0}, "on_each_pair's_order": {"agree": 1, "disagree": 0}, "mean_difference": 3.55, "mean_absolute_difference_as_percent_of_the_mean_size": 3.9, "mean_absolute_difference_in_changes_between_members_as_percent_of_their_mean_size": 40.7}, "ωB97M-V in C-PCM against ωB97M-V": {"on_each_member's_sign": {"agree": 2, "disagree": 0}, "on_each_pair's_order": {"agree": 1, "disagree": 0}, "mean_difference": 1.9, "mean_absolute_difference_as_percent_of_the_mean_size": 6.1, "mean_absolute_difference_in_changes_between_members_as_percent_of_their_mean_size": 130.2}}}]}